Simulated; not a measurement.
{"series": "Diffusion of W along interfaces of Ru (hcp)", "what_changes": "the liner or cap", "about": "These values are gathered from the members' own records, and the series may have further members that aren't given here. A pair of members is compared in the methods that have both. The methods disagree on it if two put it in opposite orders, each by more than any stated margin, and it's otherwise too close to tell if one is within that margin. Signs are counted likewise. A percentage is null where the mean size is within the margin. Agreement between methods doesn't show that they're right.", "quantities": [{"quantity": "activation energy in the easiest direction, in eV", "methods_and_checks": [{"for": ["coincidence interface of Ru(0001) with N-terminated TiN(111)", "coincidence interface of Ru(0001) with N-terminated WC-type TaN(0001)", "coincidence interface of Ru(0001) with N-terminated wurtzite AlN(000-1)", "coincidence interface of Ru(0001) with O-terminated α-quartz SiO2(0001)", "coincidence interface of Ru(0001) with Si-terminated 3C-SiC(111)", "coincidence interface of Ru(0001) with Ta-terminated WC-type TaN(0001)", "coincidence interface of Ru(0001) with Ti(0001)", "coincidence interface of Ru(0001) with Ti-terminated TiN(111)", "coincidence interface of Ru(0001) with TiN(001)", "coincidence interface of Ru(0001) with bcc Ta(110)", "coincidence interface of Ru(0001) with β-Si3N4(0001)"], "about": "r²SCAN forms and saddles in the DFT code, from a learned potential's search, with the other methods as single points on those structures, scaled to their own lattices. They're at 0 K, with one defect in a small periodic cell. Each activation energy counts from the lowest state in its own cell, so an interface that binds the mover can have a higher one than the crystal and still carry more. H, B, C, N and O were made to travel only as interstitials. Guests weren't tried inside the liner or cap. This sort missed its lab check, of activation energies along wires' interfaces. Differences between liners or caps were off by 0.39 eV, or 128% of their measured size. Real liners and caps are often amorphous, and ours are crystals."}, {"for": ["coincidence interface of Ru(0001) with two sheets of graphene"], "about": "r²SCAN+rVV10 forms and saddles in the DFT code, from a learned potential's search, with the other methods as single points on those structures, scaled to their own lattices. They're at 0 K, with one defect in a small periodic cell. Each activation energy counts from the lowest state in its own cell, so an interface that binds the mover can have a higher one than the crystal and still carry more. H, B, C, N and O were made to travel only as interstitials. Guests weren't tried inside the liner or cap. This sort missed its lab check, of activation energies along wires' interfaces. Differences between liners or caps were off by 0.39 eV, or 128% of their measured size. Real liners and caps are often amorphous, and ours are crystals."}], "members": [{"member": "coincidence interface of Ru(0001) with N-terminated TiN(111)", "r²SCAN": 3.48, "PBEsol": 4.01, "RPBE": 3.24}, {"member": "coincidence interface of Ru(0001) with N-terminated WC-type TaN(0001)", "r²SCAN": 3.09, "PBEsol": 3.27, "RPBE": 2.93}, {"member": "coincidence interface of Ru(0001) with N-terminated wurtzite AlN(000-1)", "note": "For W in place of Ru, with one Ru vacancy, at the interface: at its highest point in either direction the two sides have sheared by 0.4 Å, which one defect couldn't do to a wide interface, so that barrier may depend on the cell's width.", "r²SCAN": 3.18, "PBEsol": 3.59, "RPBE": 2.9}, {"member": "coincidence interface of Ru(0001) with O-terminated α-quartz SiO2(0001)", "note": "For W as an interstitial, or on a site beside an interstitial Ru atom, at the interface: in this narrow cell it can travel through its periodic image, by a closed row of displaced atoms or by leaving a part of itself behind, which is no lone defect's route. Such forms, and the hops whose proposed paths do so, were set aside. For W as an interstitial, or on a site beside an interstitial Ru atom, at the interface: the host can rebuild around it into a structure that is 0.10 eV lower in r²SCAN, at the relaxations' settings. That was set aside, so its forms here are only metastable, and a route through rebuilt ones might have a lower top.", "r²SCAN": 3.02, "PBEsol": 3.27, "RPBE": 3.28}, {"member": "coincidence interface of Ru(0001) with Si-terminated 3C-SiC(111)", "r²SCAN": 4.45, "PBEsol": 4.59, "RPBE": 4.15}, {"member": "coincidence interface of Ru(0001) with Ta-terminated WC-type TaN(0001)", "note": "For W in place of Ru, with one Ru vacancy, at the interface: the host can rebuild around it into a structure that is 0.76 eV lower in r²SCAN, at the relaxations' settings. That was set aside, so its forms here are only metastable, and a route through rebuilt ones might have a lower top.", "r²SCAN": 4.2, "PBEsol": 4.47, "RPBE": 3.97}, {"member": "coincidence interface of Ru(0001) with Ti(0001)", "note": "For W in place of Ru, with one Ru vacancy, at the interface: the host can rebuild around it into a structure that is 2.14 eV lower in r²SCAN, at the relaxations' settings. That was set aside, so its forms here are only metastable, and a route through rebuilt ones might have a lower top. For W as an interstitial, or on a site beside an interstitial Ru atom, at the interface: the host can rebuild around it into a structure that is 1.64 eV lower in r²SCAN, at the relaxations' settings. That was set aside, so its forms here are only metastable, and a route through rebuilt ones might have a lower top.", "r²SCAN": 3.48, "PBEsol": 3.08, "RPBE": 3.36}, {"member": "coincidence interface of Ru(0001) with Ti-terminated TiN(111)", "r²SCAN": 4.36, "PBEsol": 4.61, "RPBE": 4.11}, {"member": "coincidence interface of Ru(0001) with TiN(001)", "r²SCAN": 3.95, "PBEsol": 4.27, "RPBE": 3.72}, {"member": "coincidence interface of Ru(0001) with bcc Ta(110)", "note": "For W in place of Ru, with one Ru vacancy, at the interface: the host can rebuild around it into a structure that is 0.63 eV lower in r²SCAN, at the relaxations' settings. That was set aside, so its forms here are only metastable, and a route through rebuilt ones might have a lower top.", "r²SCAN": 4.04, "PBEsol": 4.29, "RPBE": 3.8}, {"member": "coincidence interface of Ru(0001) with two sheets of graphene", "note": "For W on a site, at the interface: in RPBE+D4, the program warns that its dispersion energy in the cell without the defect may not compare with other structures'. For W on a site, at the interface: in RPBE+D4, the program warns that its dispersion energy at its lowest form may not compare with other structures'. For W in place of Ru, with one Ru vacancy, at the interface: in RPBE+D4, the program warns that its dispersion energy in the cell without the defect may not compare with other structures'. For W in place of Ru, with one Ru vacancy, at the interface: in RPBE+D4, the program warns that its dispersion energy at its lowest form may not compare with other structures'. For W in place of Ru, with one Ru vacancy, at the interface: in RPBE+D4, the program warns that its dispersion energy at its highest point along [2-1-10] may not compare with other structures'.", "r²SCAN+rVV10": 3.89, "rev-vdW-DF2": 3.66, "RPBE+D4": 4.11}, {"member": "coincidence interface of Ru(0001) with β-Si3N4(0001)", "r²SCAN": 4.11, "PBEsol": 4.26, "RPBE": 3.94}], "agreement": {"margin": 0.05, "all methods": {"on_each_member's_sign": {"agree": 12, "disagree": 0}, "on_each_pair's_order": {"agree": 42, "disagree": 6, "too_close_to_tell": 7}}, "PBEsol against r²SCAN": {"on_each_member's_sign": {"agree": 11, "disagree": 0}, "on_each_pair's_order": {"agree": 46, "disagree": 3, "too_close_to_tell": 6}, "mean_difference": 0.214, "mean_absolute_difference_as_percent_of_the_mean_size": 7.6, "mean_absolute_difference_in_changes_between_members_as_percent_of_their_mean_size": 37.5}, "RPBE against r²SCAN": {"on_each_member's_sign": {"agree": 11, "disagree": 0}, "on_each_pair's_order": {"agree": 48, "disagree": 2, "too_close_to_tell": 5}, "mean_difference": -0.178, "mean_absolute_difference_as_percent_of_the_mean_size": 6.0, "mean_absolute_difference_in_changes_between_members_as_percent_of_their_mean_size": 22.6}}}, {"quantity": "segregation energy of the lowest state, in eV (negative where it's bound)", "methods_and_checks": [{"for": ["coincidence interface of Ru(0001) with N-terminated TiN(111)", "coincidence interface of Ru(0001) with N-terminated WC-type TaN(0001)", "coincidence interface of Ru(0001) with N-terminated wurtzite AlN(000-1)", "coincidence interface of Ru(0001) with O-terminated α-quartz SiO2(0001)", "coincidence interface of Ru(0001) with Si-terminated 3C-SiC(111)", "coincidence interface of Ru(0001) with Ta-terminated WC-type TaN(0001)", "coincidence interface of Ru(0001) with Ti(0001)", "coincidence interface of Ru(0001) with Ti-terminated TiN(111)", "coincidence interface of Ru(0001) with TiN(001)", "coincidence interface of Ru(0001) with bcc Ta(110)", "coincidence interface of Ru(0001) with β-Si3N4(0001)"], "about": "r²SCAN forms and saddles in the DFT code, from a learned potential's search, with the other methods as single points on those structures, scaled to their own lattices. They're at 0 K, with one defect in a small periodic cell. Each activation energy counts from the lowest state in its own cell, so an interface that binds the mover can have a higher one than the crystal and still carry more. H, B, C, N and O were made to travel only as interstitials. Guests weren't tried inside the liner or cap. This sort missed its lab check, of activation energies along wires' interfaces. Differences between liners or caps were off by 0.39 eV, or 128% of their measured size. Real liners and caps are often amorphous, and ours are crystals."}, {"for": ["coincidence interface of Ru(0001) with two sheets of graphene"], "about": "r²SCAN+rVV10 forms and saddles in the DFT code, from a learned potential's search, with the other methods as single points on those structures, scaled to their own lattices. They're at 0 K, with one defect in a small periodic cell. Each activation energy counts from the lowest state in its own cell, so an interface that binds the mover can have a higher one than the crystal and still carry more. H, B, C, N and O were made to travel only as interstitials. Guests weren't tried inside the liner or cap. This sort missed its lab check, of activation energies along wires' interfaces. Differences between liners or caps were off by 0.39 eV, or 128% of their measured size. Real liners and caps are often amorphous, and ours are crystals."}], "members": [{"member": "coincidence interface of Ru(0001) with N-terminated TiN(111)", "r²SCAN": -0.87, "PBEsol": -1.07, "RPBE": -0.86}, {"member": "coincidence interface of Ru(0001) with N-terminated WC-type TaN(0001)", "r²SCAN": -0.7, "PBEsol": -0.8, "RPBE": -0.6}, {"member": "coincidence interface of Ru(0001) with N-terminated wurtzite AlN(000-1)", "note": "For W in place of Ru, with one Ru vacancy, at the interface: at its highest point in either direction the two sides have sheared by 0.4 Å, which one defect couldn't do to a wide interface, so that barrier may depend on the cell's width.", "r²SCAN": -0.46, "PBEsol": -0.58, "RPBE": -0.35}, {"member": "coincidence interface of Ru(0001) with O-terminated α-quartz SiO2(0001)", "note": "For W as an interstitial, or on a site beside an interstitial Ru atom, at the interface: in this narrow cell it can travel through its periodic image, by a closed row of displaced atoms or by leaving a part of itself behind, which is no lone defect's route. Such forms, and the hops whose proposed paths do so, were set aside. For W as an interstitial, or on a site beside an interstitial Ru atom, at the interface: the host can rebuild around it into a structure that is 0.10 eV lower in r²SCAN, at the relaxations' settings. That was set aside, so its forms here are only metastable, and a route through rebuilt ones might have a lower top.", "r²SCAN": -1.25, "PBEsol": -1.26, "RPBE": -1.16}, {"member": "coincidence interface of Ru(0001) with Si-terminated 3C-SiC(111)", "r²SCAN": -0.33, "PBEsol": -0.38, "RPBE": -0.27}, {"member": "coincidence interface of Ru(0001) with Ta-terminated WC-type TaN(0001)", "note": "For W in place of Ru, with one Ru vacancy, at the interface: the host can rebuild around it into a structure that is 0.76 eV lower in r²SCAN, at the relaxations' settings. That was set aside, so its forms here are only metastable, and a route through rebuilt ones might have a lower top.", "r²SCAN": -0.12, "PBEsol": -0.13, "RPBE": -0.12}, {"member": "coincidence interface of Ru(0001) with Ti(0001)", "note": "For W in place of Ru, with one Ru vacancy, at the interface: the host can rebuild around it into a structure that is 2.14 eV lower in r²SCAN, at the relaxations' settings. That was set aside, so its forms here are only metastable, and a route through rebuilt ones might have a lower top. For W as an interstitial, or on a site beside an interstitial Ru atom, at the interface: the host can rebuild around it into a structure that is 1.64 eV lower in r²SCAN, at the relaxations' settings. That was set aside, so its forms here are only metastable, and a route through rebuilt ones might have a lower top.", "r²SCAN": -0.12, "PBEsol": -0.13, "RPBE": -0.11}, {"member": "coincidence interface of Ru(0001) with Ti-terminated TiN(111)", "r²SCAN": -0.11, "PBEsol": -0.11, "RPBE": -0.09}, {"member": "coincidence interface of Ru(0001) with TiN(001)", "r²SCAN": -0.38, "PBEsol": -0.38, "RPBE": -0.36}, {"member": "coincidence interface of Ru(0001) with bcc Ta(110)", "note": "For W in place of Ru, with one Ru vacancy, at the interface: the host can rebuild around it into a structure that is 0.63 eV lower in r²SCAN, at the relaxations' settings. That was set aside, so its forms here are only metastable, and a route through rebuilt ones might have a lower top.", "r²SCAN": -0.1, "PBEsol": -0.11, "RPBE": -0.09}, {"member": "coincidence interface of Ru(0001) with two sheets of graphene", "note": "For W on a site, at the interface: in RPBE+D4, the program warns that its dispersion energy in the cell without the defect may not compare with other structures'. For W on a site, at the interface: in RPBE+D4, the program warns that its dispersion energy at its lowest form may not compare with other structures'. For W in place of Ru, with one Ru vacancy, at the interface: in RPBE+D4, the program warns that its dispersion energy in the cell without the defect may not compare with other structures'. For W in place of Ru, with one Ru vacancy, at the interface: in RPBE+D4, the program warns that its dispersion energy at its lowest form may not compare with other structures'. For W in place of Ru, with one Ru vacancy, at the interface: in RPBE+D4, the program warns that its dispersion energy at its highest point along [2-1-10] may not compare with other structures'.", "r²SCAN+rVV10": -0.4, "rev-vdW-DF2": -0.36, "RPBE+D4": -0.38}, {"member": "coincidence interface of Ru(0001) with β-Si3N4(0001)", "r²SCAN": -0.54, "PBEsol": -0.51, "RPBE": -0.48}], "agreement": {"margin": 0.05, "all methods": {"on_each_member's_sign": {"agree": 12, "disagree": 0}, "on_each_pair's_order": {"agree": 46, "disagree": 1, "too_close_to_tell": 8}}, "PBEsol against r²SCAN": {"on_each_member's_sign": {"agree": 11, "disagree": 0}, "on_each_pair's_order": {"agree": 47, "disagree": 1, "too_close_to_tell": 7}, "mean_difference": -0.0436, "mean_absolute_difference_as_percent_of_the_mean_size": 10.8, "mean_absolute_difference_in_changes_between_members_as_percent_of_their_mean_size": 17.5}, "RPBE against r²SCAN": {"on_each_member's_sign": {"agree": 11, "disagree": 0}, "on_each_pair's_order": {"agree": 47, "disagree": 0, "too_close_to_tell": 8}, "mean_difference": 0.0445, "mean_absolute_difference_as_percent_of_the_mean_size": 9.8, "mean_absolute_difference_in_changes_between_members_as_percent_of_their_mean_size": 11.2}}}, {"quantity": "activation energy in the easiest direction less the perfect crystal's, in eV", "methods_and_checks": [{"for": ["coincidence interface of Ru(0001) with N-terminated TiN(111)", "coincidence interface of Ru(0001) with N-terminated WC-type TaN(0001)", "coincidence interface of Ru(0001) with N-terminated wurtzite AlN(000-1)", "coincidence interface of Ru(0001) with O-terminated α-quartz SiO2(0001)", "coincidence interface of Ru(0001) with Si-terminated 3C-SiC(111)", "coincidence interface of Ru(0001) with Ta-terminated WC-type TaN(0001)", "coincidence interface of Ru(0001) with Ti(0001)", "coincidence interface of Ru(0001) with Ti-terminated TiN(111)", "coincidence interface of Ru(0001) with TiN(001)", "coincidence interface of Ru(0001) with bcc Ta(110)", "coincidence interface of Ru(0001) with β-Si3N4(0001)"], "about": "r²SCAN forms and saddles in the DFT code, from a learned potential's search, with the other methods as single points on those structures, scaled to their own lattices. They're at 0 K, with one defect in a small periodic cell. Each activation energy counts from the lowest state in its own cell, so an interface that binds the mover can have a higher one than the crystal and still carry more. H, B, C, N and O were made to travel only as interstitials. Guests weren't tried inside the liner or cap. This sort missed its lab check, of activation energies along wires' interfaces. Differences between liners or caps were off by 0.39 eV, or 128% of their measured size. Real liners and caps are often amorphous, and ours are crystals."}, {"for": ["coincidence interface of Ru(0001) with two sheets of graphene"], "about": "r²SCAN+rVV10 forms and saddles in the DFT code, from a learned potential's search, with the other methods as single points on those structures, scaled to their own lattices. They're at 0 K, with one defect in a small periodic cell. Each activation energy counts from the lowest state in its own cell, so an interface that binds the mover can have a higher one than the crystal and still carry more. H, B, C, N and O were made to travel only as interstitials. Guests weren't tried inside the liner or cap. This sort missed its lab check, of activation energies along wires' interfaces. Differences between liners or caps were off by 0.39 eV, or 128% of their measured size. Real liners and caps are often amorphous, and ours are crystals."}], "members": [{"member": "coincidence interface of Ru(0001) with N-terminated TiN(111)", "r²SCAN": -1.79, "PBEsol": -1.55, "RPBE": -1.66}, {"member": "coincidence interface of Ru(0001) with N-terminated WC-type TaN(0001)", "r²SCAN": -2.18, "PBEsol": -2.29, "RPBE": -1.98}, {"member": "coincidence interface of Ru(0001) with N-terminated wurtzite AlN(000-1)", "note": "For W in place of Ru, with one Ru vacancy, at the interface: at its highest point in either direction the two sides have sheared by 0.4 Å, which one defect couldn't do to a wide interface, so that barrier may depend on the cell's width.", "r²SCAN": -2.08, "PBEsol": -1.97, "RPBE": -2.01}, {"member": "coincidence interface of Ru(0001) with O-terminated α-quartz SiO2(0001)", "note": "For W as an interstitial, or on a site beside an interstitial Ru atom, at the interface: in this narrow cell it can travel through its periodic image, by a closed row of displaced atoms or by leaving a part of itself behind, which is no lone defect's route. Such forms, and the hops whose proposed paths do so, were set aside. For W as an interstitial, or on a site beside an interstitial Ru atom, at the interface: the host can rebuild around it into a structure that is 0.10 eV lower in r²SCAN, at the relaxations' settings. That was set aside, so its forms here are only metastable, and a route through rebuilt ones might have a lower top.", "r²SCAN": -2.25, "PBEsol": -2.28, "RPBE": -1.63}, {"member": "coincidence interface of Ru(0001) with Si-terminated 3C-SiC(111)", "r²SCAN": -0.81, "PBEsol": -0.97, "RPBE": -0.75}, {"member": "coincidence interface of Ru(0001) with Ta-terminated WC-type TaN(0001)", "note": "For W in place of Ru, with one Ru vacancy, at the interface: the host can rebuild around it into a structure that is 0.76 eV lower in r²SCAN, at the relaxations' settings. That was set aside, so its forms here are only metastable, and a route through rebuilt ones might have a lower top.", "r²SCAN": -1.07, "PBEsol": -1.09, "RPBE": -0.94}, {"member": "coincidence interface of Ru(0001) with Ti(0001)", "note": "For W in place of Ru, with one Ru vacancy, at the interface: the host can rebuild around it into a structure that is 2.14 eV lower in r²SCAN, at the relaxations' settings. That was set aside, so its forms here are only metastable, and a route through rebuilt ones might have a lower top. For W as an interstitial, or on a site beside an interstitial Ru atom, at the interface: the host can rebuild around it into a structure that is 1.64 eV lower in r²SCAN, at the relaxations' settings. That was set aside, so its forms here are only metastable, and a route through rebuilt ones might have a lower top.", "r²SCAN": -1.79, "PBEsol": -2.48, "RPBE": -1.55}, {"member": "coincidence interface of Ru(0001) with Ti-terminated TiN(111)", "r²SCAN": -0.91, "PBEsol": -0.95, "RPBE": -0.79}, {"member": "coincidence interface of Ru(0001) with TiN(001)", "r²SCAN": -1.32, "PBEsol": -1.29, "RPBE": -1.19}, {"member": "coincidence interface of Ru(0001) with bcc Ta(110)", "note": "For W in place of Ru, with one Ru vacancy, at the interface: the host can rebuild around it into a structure that is 0.63 eV lower in r²SCAN, at the relaxations' settings. That was set aside, so its forms here are only metastable, and a route through rebuilt ones might have a lower top.", "r²SCAN": -1.23, "PBEsol": -1.26, "RPBE": -1.11}, {"member": "coincidence interface of Ru(0001) with two sheets of graphene", "note": "For W on a site, at the interface: in RPBE+D4, the program warns that its dispersion energy in the cell without the defect may not compare with other structures'. For W on a site, at the interface: in RPBE+D4, the program warns that its dispersion energy at its lowest form may not compare with other structures'. For W in place of Ru, with one Ru vacancy, at the interface: in RPBE+D4, the program warns that its dispersion energy in the cell without the defect may not compare with other structures'. For W in place of Ru, with one Ru vacancy, at the interface: in RPBE+D4, the program warns that its dispersion energy at its lowest form may not compare with other structures'. For W in place of Ru, with one Ru vacancy, at the interface: in RPBE+D4, the program warns that its dispersion energy at its highest point along [2-1-10] may not compare with other structures'.", "r²SCAN+rVV10": -1.62, "rev-vdW-DF2": -1.61, "RPBE+D4": -1.61}, {"member": "coincidence interface of Ru(0001) with β-Si3N4(0001)", "r²SCAN": -1.16, "PBEsol": -1.3, "RPBE": -0.96}], "agreement": {"margin": 0.05, "all methods": {"on_each_member's_sign": {"agree": 12, "disagree": 0}, "on_each_pair's_order": {"agree": 42, "disagree": 6, "too_close_to_tell": 7}}, "PBEsol against r²SCAN": {"on_each_member's_sign": {"agree": 11, "disagree": 0}, "on_each_pair's_order": {"agree": 46, "disagree": 3, "too_close_to_tell": 6}, "mean_difference": -0.0764, "mean_absolute_difference_as_percent_of_the_mean_size": 9.6, "mean_absolute_difference_in_changes_between_members_as_percent_of_their_mean_size": 37.5}, "RPBE against r²SCAN": {"on_each_member's_sign": {"agree": 11, "disagree": 0}, "on_each_pair's_order": {"agree": 48, "disagree": 2, "too_close_to_tell": 5}, "mean_difference": 0.184, "mean_absolute_difference_as_percent_of_the_mean_size": 12.2, "mean_absolute_difference_in_changes_between_members_as_percent_of_their_mean_size": 22.7}}}, {"quantity": "activation energy of that mover's dilute flux in the easiest direction less the perfect crystal's, in eV (with the segregation energy counted)", "methods_and_checks": [{"for": ["coincidence interface of Ru(0001) with N-terminated TiN(111)", "coincidence interface of Ru(0001) with N-terminated WC-type TaN(0001)", "coincidence interface of Ru(0001) with N-terminated wurtzite AlN(000-1)", "coincidence interface of Ru(0001) with O-terminated α-quartz SiO2(0001)", "coincidence interface of Ru(0001) with Si-terminated 3C-SiC(111)", "coincidence interface of Ru(0001) with Ta-terminated WC-type TaN(0001)", "coincidence interface of Ru(0001) with Ti(0001)", "coincidence interface of Ru(0001) with Ti-terminated TiN(111)", "coincidence interface of Ru(0001) with TiN(001)", "coincidence interface of Ru(0001) with bcc Ta(110)", "coincidence interface of Ru(0001) with β-Si3N4(0001)"], "about": "r²SCAN forms and saddles in the DFT code, from a learned potential's search, with the other methods as single points on those structures, scaled to their own lattices. They're at 0 K, with one defect in a small periodic cell. Each activation energy counts from the lowest state in its own cell, so an interface that binds the mover can have a higher one than the crystal and still carry more. H, B, C, N and O were made to travel only as interstitials. Guests weren't tried inside the liner or cap. This sort missed its lab check, of activation energies along wires' interfaces. Differences between liners or caps were off by 0.39 eV, or 128% of their measured size. Real liners and caps are often amorphous, and ours are crystals."}, {"for": ["coincidence interface of Ru(0001) with two sheets of graphene"], "about": "r²SCAN+rVV10 forms and saddles in the DFT code, from a learned potential's search, with the other methods as single points on those structures, scaled to their own lattices. They're at 0 K, with one defect in a small periodic cell. Each activation energy counts from the lowest state in its own cell, so an interface that binds the mover can have a higher one than the crystal and still carry more. H, B, C, N and O were made to travel only as interstitials. Guests weren't tried inside the liner or cap. This sort missed its lab check, of activation energies along wires' interfaces. Differences between liners or caps were off by 0.39 eV, or 128% of their measured size. Real liners and caps are often amorphous, and ours are crystals."}], "members": [{"member": "coincidence interface of Ru(0001) with N-terminated TiN(111)", "r²SCAN": -2.66, "PBEsol": -2.63, "RPBE": -2.52}, {"member": "coincidence interface of Ru(0001) with N-terminated WC-type TaN(0001)", "r²SCAN": -2.87, "PBEsol": -3.09, "RPBE": -2.57}, {"member": "coincidence interface of Ru(0001) with N-terminated wurtzite AlN(000-1)", "note": "For W in place of Ru, with one Ru vacancy, at the interface: at its highest point in either direction the two sides have sheared by 0.4 Å, which one defect couldn't do to a wide interface, so that barrier may depend on the cell's width.", "r²SCAN": -2.55, "PBEsol": -2.55, "RPBE": -2.35}, {"member": "coincidence interface of Ru(0001) with O-terminated α-quartz SiO2(0001)", "note": "For W as an interstitial, or on a site beside an interstitial Ru atom, at the interface: in this narrow cell it can travel through its periodic image, by a closed row of displaced atoms or by leaving a part of itself behind, which is no lone defect's route. Such forms, and the hops whose proposed paths do so, were set aside. For W as an interstitial, or on a site beside an interstitial Ru atom, at the interface: the host can rebuild around it into a structure that is 0.10 eV lower in r²SCAN, at the relaxations' settings. That was set aside, so its forms here are only metastable, and a route through rebuilt ones might have a lower top.", "r²SCAN": -3.5, "PBEsol": -3.55, "RPBE": -2.79}, {"member": "coincidence interface of Ru(0001) with Si-terminated 3C-SiC(111)", "r²SCAN": -1.14, "PBEsol": -1.35, "RPBE": -1.03}, {"member": "coincidence interface of Ru(0001) with Ta-terminated WC-type TaN(0001)", "note": "For W in place of Ru, with one Ru vacancy, at the interface: the host can rebuild around it into a structure that is 0.76 eV lower in r²SCAN, at the relaxations' settings. That was set aside, so its forms here are only metastable, and a route through rebuilt ones might have a lower top.", "r²SCAN": -1.2, "PBEsol": -1.22, "RPBE": -1.06}, {"member": "coincidence interface of Ru(0001) with Ti(0001)", "note": "For W in place of Ru, with one Ru vacancy, at the interface: the host can rebuild around it into a structure that is 2.14 eV lower in r²SCAN, at the relaxations' settings. That was set aside, so its forms here are only metastable, and a route through rebuilt ones might have a lower top. For W as an interstitial, or on a site beside an interstitial Ru atom, at the interface: the host can rebuild around it into a structure that is 1.64 eV lower in r²SCAN, at the relaxations' settings. That was set aside, so its forms here are only metastable, and a route through rebuilt ones might have a lower top.", "r²SCAN": -1.91, "PBEsol": -2.61, "RPBE": -1.66}, {"member": "coincidence interface of Ru(0001) with Ti-terminated TiN(111)", "r²SCAN": -1.02, "PBEsol": -1.06, "RPBE": -0.89}, {"member": "coincidence interface of Ru(0001) with TiN(001)", "r²SCAN": -1.7, "PBEsol": -1.67, "RPBE": -1.54}, {"member": "coincidence interface of Ru(0001) with bcc Ta(110)", "note": "For W in place of Ru, with one Ru vacancy, at the interface: the host can rebuild around it into a structure that is 0.63 eV lower in r²SCAN, at the relaxations' settings. That was set aside, so its forms here are only metastable, and a route through rebuilt ones might have a lower top.", "r²SCAN": -1.33, "PBEsol": -1.37, "RPBE": -1.2}, {"member": "coincidence interface of Ru(0001) with two sheets of graphene", "note": "For W on a site, at the interface: in RPBE+D4, the program warns that its dispersion energy in the cell without the defect may not compare with other structures'. For W on a site, at the interface: in RPBE+D4, the program warns that its dispersion energy at its lowest form may not compare with other structures'. For W in place of Ru, with one Ru vacancy, at the interface: in RPBE+D4, the program warns that its dispersion energy in the cell without the defect may not compare with other structures'. For W in place of Ru, with one Ru vacancy, at the interface: in RPBE+D4, the program warns that its dispersion energy at its lowest form may not compare with other structures'. For W in place of Ru, with one Ru vacancy, at the interface: in RPBE+D4, the program warns that its dispersion energy at its highest point along [2-1-10] may not compare with other structures'.", "r²SCAN+rVV10": -2.02, "rev-vdW-DF2": -1.97, "RPBE+D4": -1.99}, {"member": "coincidence interface of Ru(0001) with β-Si3N4(0001)", "r²SCAN": -1.7, "PBEsol": -1.82, "RPBE": -1.44}], "agreement": {"margin": 0.05, "all methods": {"on_each_member's_sign": {"agree": 12, "disagree": 0}, "on_each_pair's_order": {"agree": 49, "disagree": 3, "too_close_to_tell": 3}}, "PBEsol against r²SCAN": {"on_each_member's_sign": {"agree": 11, "disagree": 0}, "on_each_pair's_order": {"agree": 50, "disagree": 2, "too_close_to_tell": 3}, "mean_difference": -0.122, "mean_absolute_difference_as_percent_of_the_mean_size": 6.8, "mean_absolute_difference_in_changes_between_members_as_percent_of_their_mean_size": 20.8}, "RPBE against r²SCAN": {"on_each_member's_sign": {"agree": 11, "disagree": 0}, "on_each_pair's_order": {"agree": 52, "disagree": 0, "too_close_to_tell": 3}, "mean_difference": 0.23, "mean_absolute_difference_as_percent_of_the_mean_size": 11.7, "mean_absolute_difference_in_changes_between_members_as_percent_of_their_mean_size": 16.5}}}]}